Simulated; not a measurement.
{"property": "local vibrational modes of a defect", "host": "polar orthorhombic HfO₂", "formula": "HfO2", "defect": "Zr on a site of Hf paired with an interstitial O", "symbol": "Zr_Hf–O_i", "charge": "0", "space_group_of_the_host": "Pca2_1", "series": ["Local modes of an interstitial O paired with another defect, in polar orthorhombic HfO₂", "Local modes of Zr_Hf–O_i in polar orthorhombic HfO₂, by charge", "Local modes of Zr_Hf–O_i(0) across hosts"], "method": "Every value is calculated by DFT, and not measured, in the plane-wave PAW program VASP 6.6.1, and is in the meta-GGA r²SCAN unless it's under another method's name. The cell has 96 sites, on the lattice of r²SCAN in our DFT code, with one mean-value k-point, a cutoff of 500 eV and the PAW files Hf_sv_GW, O_GW_new and Zr_sv_GW. Each run began with a rough one in PBEsol. The form and spin that it starts from were the lowest at this charge in HSE06, in a search of many sites, shapes and spins in our DFT code, on an earlier build, in which this charge is stable for some Fermi levels. That leaves out states whose carrier spreads into the host's bands. Such a search misses a lower form in about 4% of cases. r²SCAN relaxed that start, and moved the light atom (O#1) by ±0.02 Å along three axes. The other force constants began as the perfect supercell's in r²SCAN, with guessed springs for new bonds. Those that a local mode needs were then calculated, by further moves along it, until at least 95% of it lay along calculated moves. That analysis is by our own code. To compare methods, the screened hybrid HSE06 and the GGAs PBEsol and RPBE were each set to relax the defect in that cell, and to move it there along the highest of those modes, up to three (only the highest of a degenerate set), allowing for a small change in their shape. All keep that one lattice. Each method's own would change its values. There is no dispersion term, spin–orbit coupling, temperature or zero-point expansion of the lattice.", "lab_check": "For modes of heavier atoms, r²SCAN passed a check against 45 measured lines in semiconductors, with none in an oxide. It found no mode for one. Its harmonic values of the rest were 2.0% off on average and 9% at worst, and its changes between defects in one host were 8% off, with the right sign in 269 of the 270 that were over 3%. HSE06 was about 2% off, and PBEsol and RPBE 3 to 4% too low. Over both H and heavier atoms, 45 isotope shifts were 4.6% off. Most of the measured lines were read in abstracts, reviews and tables, and no mode in a gap of the host's bands was among them.", "known_error": "In 95 defects in oxides, nitrides and other crystals with wide gaps, a cell of about twice this size changed local modes by 0.5% on average and 2.6% at most, but for one that relaxed otherwise. A 2×2×2 k-mesh changed those of about 120 defects by 0.2% on average and 3% at most. Harder PAW files at 950 eV changed 115 defects' modes by 0.5% on average and 7% at most. Moving every atom changed three defects' by at most 0.2%. A mode near a band's edge can count as local in one cell and not in another, and one can be missed if it's weakly localised, above all in a gap, or if it lies mostly on a displaced neighbour. Under 1,000 cm⁻¹ HSE06's values, which come from its forces, are now and then rough. ", "definitions": "A local mode here lies outside the perfect crystal's phonon bands (over 1% above their top, or in a gap and 2.5% clear of them), and has at least 30% of its kinetic energy on the light atoms and their neighbours. The defect's other atoms may have modes of their own, which are given apart, and only where they were calculated and lie over 2% above the bands. The point group is that of the atoms within about 3 Å of the defect, to 0.05 Å. Modes that it makes degenerate are given as one, at their mean, since the cell's shape and its k-points can split them, and can lower the point group too. Wavenumbers are harmonic unless they're called anharmonic, and are for each element's commonest isotope. Whether a mode shows in infrared absorption or Raman scattering isn't calculated. A light atom's force constants and own wavenumbers are with every other atom held, along its three principal axes, and aren't lines of a spectrum. Its quartiles are those of the wavenumbers among which its kinetic energy along that axis is shared once all atoms move. Inside the host's bands these are rough, since they rest mostly on the perfect crystal's force constants, and are no sharp lines. A small v is a vacancy.", "structure_in_r²SCAN": {"shape": "One Zr lies on a 7-fold site of Hf, with 8 O at 2.08 to 2.35 Å. One O lies 0.75 Å from a 3-fold site of O, with 1 O at 1.45 Å, 3 Hf at 2.08 to 2.82 Å and 1 Zr at 2.16 Å. Those two atoms are 2.16 Å apart. Of the host's other atoms, these have drawn together: Hf–O from 3.42 to 2.71 Å. Of the host's other atoms, these have drawn apart: Hf–O from 2.14 to 3.00 Å.", "point_group": "C1", "atoms_Å": {"O#1": "0.000 0.000 0.000", "O#2": "-0.104 -0.460 1.371", "Hf#3": "0.469 -1.474 -1.397", "Zr#4": "0.821 1.408 1.417", "Hf#5": "-2.125 1.258 -1.175", "Hf#6": "-1.971 -1.444 1.406"}, "largest_force_left_eV/Å": 0.007}, "electrons_in_r²SCAN": {"net_spin_μB": 0, "least_gap_within_one_spin_at_the_k_point_eV": 4.57, "energies_of_other_net_spins_above_it_unrelaxed_eV": {"2 μB": 3.95}}, "top_of_the_host's_phonon_bands_in_r²SCAN": "786 cm⁻¹, from the force constants of a perfect cell of 144 sites. Those lack the long-range field of the longest longitudinal optical waves, which may lie higher, or in a gap. Without that field a gap among the optical bands can also close, and a mode in it then isn't listed.", "local_modes": [{"r²SCAN_wavenumber_cm⁻¹": 951, "degeneracy": 1, "lies": "21% above the host's phonon bands", "motion": "It mainly stretches O#2–O#1.", "shares_of_its_kinetic_energy": {"O#1": 0.54, "O#2": 0.44}, "moves_for_a_longest_of_1": {"O#1": "0.05 0.07 -1.00", "O#2": "-0.15 -0.37 0.82"}, "changes_of_bonds_with_those_moves": {"O#1–O#2": 1.87, "O#1–Hf#3": -0.64, "O#1–Zr#4": 0.62, "O#1–Hf#5": -0.42, "O#1–Hf#6": 0.57}, "isotopes_in_r²SCAN": [{"change": "¹⁸O in place of ¹⁶O at O#1", "wavenumber_cm⁻¹": 923, "shift_cm⁻¹": -28.5}, {"change": "¹⁸O in place of ¹⁶O at O#2", "wavenumber_cm⁻¹": 928, "shift_cm⁻¹": -23.2}], "by_method_cm⁻¹": {"r²SCAN": 951, "HSE06": 1054, "PBEsol": 921, "RPBE": 911}, "methods'_range_as_%_of_their_mean": 15.0}], "light_atoms_in_r²SCAN": [{"atom": "O#1", "neighbours_Å": {"O#2": 1.45, "Hf#3": 2.084, "Zr#4": 2.159, "Hf#5": 2.734, "Hf#6": 2.819}, "principal_axes": [{"axis": "0.05 -0.17 -0.98", "force_constant_eV/Å²": 34.3, "own_wavenumber_cm⁻¹": 764, "quartiles_cm⁻¹": [570, 950, 950]}, {"axis": "-0.02 -0.99 0.17", "force_constant_eV/Å²": 15.3, "own_wavenumber_cm⁻¹": 509, "quartiles_cm⁻¹": [260, 540, 620]}, {"axis": "1.00 -0.01 0.06", "force_constant_eV/Å²": 5.36, "own_wavenumber_cm⁻¹": 302, "quartiles_cm⁻¹": [190, 280, 340]}]}], "bonds_by_method_Å": {"O#1–O#2": {"r²SCAN": 1.45, "HSE06": 1.418, "PBEsol": 1.448, "RPBE": 1.462}}, "host_crystal": {"primitive_cell_Å": ["0.0000 5.0301 0.0000", "0.0000 0.0000 5.0588", "5.2461 0.0000 0.0000"], "supercell_matrices": {"96 sites": [[0, 0, 2], [1, 2, 0], [-2, 0, 1]]}}, "run_times": ["r²SCAN relaxation, force constants and local modes, in VASP, in the small cell (97 atoms): 2,954 s on 16 vCPUs (AMD EPYC).", "HSE06 relaxation and displacements, in VASP, in the small cell (97 atoms): 5,438 s on 32 vCPUs (Intel Xeon).", "PBEsol relaxation and displacements, in VASP, in the small cell (97 atoms): 858 s on 16 vCPUs (Intel Xeon).", "RPBE relaxation and displacements, in VASP, in the small cell (97 atoms): 1,102 s on 16 vCPUs (AMD EPYC).", "r²SCAN single point at another spin, in VASP, in the small cell (97 atoms): 170 s on 32 vCPUs (Intel Xeon)."]}